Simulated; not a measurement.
{"formula": "Mg2MnAl3", "space_group": "Cmcm", "property": "orbital make-up of the electronic states", "method": {"name": "r²SCAN, with Löwdin's projections of the states", "program": "our DFT code", "known_error": "In our tests on 61 crystals, our DFT code and VASP agreed within 0.05 eV on a centre and 1 point on a share nine times in ten, but another choice of orbitals often changes a share by 10 to 60% of itself, and typically moves a centre by 0.1 eV, or by 0.3 for an early metal's d and 0.7 for a metal's p."}, "notes": ["Our DFT code projects the states on free atoms' orbitals, made orthogonal by Löwdin's method, and our own script averages over energy, so counts and shares are approximate.", "A shell's centre is the mean energy of the middle 80% of its filled states, over all its element's atoms, and its marks are the means around their 10% and 90% points. Its count includes its share of the bonds, so a formally empty shell has one too.", "Energies are from the Fermi level, and states are counted down to −12 eV, or −17 for Al 3p. A shell may have gaps between its marks, so its centre is a mean and needn't be a level. Weight in a distant band can pull a mark far out, and the centre too.", "Densities of states are of both spins, and are converged to about 5%, except beside narrow peaks and in dips. Those at the Fermi level are averaged over about 0.1 eV, so beside a steep edge they take in its tail.", "The rest of the states lies in shells that aren't named, such as most elements' outer s, or in no orbital, as between the atoms. Most metals' empty p shells aren't projected on, so their neighbours' counts and shares take in part of that weight.", "The remaining notes are on the crystal's structure and ground state.", "r²SCAN can give a metal moments that are too large, or that the real one lacks, and can choose the wrong order."], "values": {"filled_shells": {"Mn 3d": {"electrons_per_atom": 5.9, "centre_eV": -2.51, "lower_mark_eV": -3.8, "upper_mark_eV": -0.7}, "Al 3p": {"electrons_per_atom": 2.8, "centre_eV": -3.49, "lower_mark_eV": -7.2, "upper_mark_eV": -0.8}}, "states_at_the_fermi_level_per_eV_per_atom": 0.3, "mean_states_per_eV_per_atom_in_ranges_from_the_fermi_level": {"−1.5 to 0 eV": 0.44, "−0.3 to 0 eV": 0.31, "0 to 0.3 eV": 0.36, "0 to 1.5 eV": 0.42}, "shares_at_the_fermi_level_percent": {"Al 3p": 36, "Mn 3d": 36, "the rest": 28}, "states_at_the_fermi_level_per_eV_per_atom_of_its_element": {"Mn 3d": 0.64, "Al 3p": 0.22}}, "structure": {"cell": {"a": 5.369, "b": 8.912, "c": 8.622}, "sites": [["Mg", "8f", 0, 0.3305, 0.0639], ["Mn", "4c", 0, 0.8402, 0.25], ["Al", "4a", 0, 0, 0], ["Al", "8g", 0.242, 0.5913, 0.25]], "relaxed_in": "r²SCAN", "starting_structure": "a guess, made by putting other elements into another crystal's structure, and relaxing or resizing it with learned potentials"}, "ground_state": {"method": "r²SCAN", "program": "our DFT code", "energy_above_hull_meV_per_atom": 0, "magnetic_order": "antiferromagnetic"}, "notes_on_the_results": {"notes": ["Within 1.5 eV of the Fermi level the density of states, per eV and atom and averaged over about 0.1 eV, is highest (0.60) at −0.75 eV. Within 1.5 eV of the Fermi level it is lowest (0.28) at −0.05 eV."]}, "run_times": {"this_property": ["Our DFT code, r²SCAN single point with density of states (12 atoms, 256 k-points, 1,568-point k-mesh for the density of states, spin-polarised): 88 s on 16 vCPUs (AMD EPYC)."]}}